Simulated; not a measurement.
{"solid": "MoC", "about": "A crystal that was tested as a rival to conductors in their atomic layer deposition. It may be unstable, or no solid at these temperatures. It was relaxed from a database's structure, with no shaking. No other forms were searched, so this needn't be the lowest or the usual one.", "method": "Plane-wave PAW DFT, with no Hubbard U or spin–orbit coupling. rev-vdW-DF2 made the structures, and the other functionals are single points on those. Each energy had a search for lower electronic states, and is extrapolated to no smearing. optB88-vdW is close kin to rev-vdW-DF2, so their agreement shows little, and RPBE has no dispersion, which leaves layered and molecular crystals strained or unbound. Every functional's thermal terms come from rev-vdW-DF2's harmonic phonons (by phonopy), at a fixed volume, with no electronic, magnetic or configurational entropy. Melting, sublimation and other changes of phase are ignored.", "lab_check": "This sort of solid hasn't been checked against measurements here.", "formation_in_eV_an_atom": {"from": "solid Mo and graphite", "static_energy": {"rev-vdW-DF2": -0.197, "r²SCAN+rVV10": -0.188, "optB88-vdW": -0.167, "RPBE": -0.103}, "agreement_on_that": "The methods agree on the sign, and range over 0.09 eV an atom, or 57% of their mean.", "enthalpy_at_298_K": {"rev-vdW-DF2": -0.223, "r²SCAN+rVV10": -0.214, "optB88-vdW": -0.193, "RPBE": -0.129}, "free_energy_at_200_°C": {"rev-vdW-DF2": -0.206, "r²SCAN+rVV10": -0.196, "optB88-vdW": -0.175, "RPBE": -0.111}, "free_energy_at_300_°C": {"rev-vdW-DF2": -0.203, "r²SCAN+rVV10": -0.194, "optB88-vdW": -0.173, "RPBE": -0.109}, "free_energy_at_400_°C": {"rev-vdW-DF2": -0.201, "r²SCAN+rVV10": -0.191, "optB88-vdW": -0.17, "RPBE": -0.106}}, "in_rev-vdW-DF2": {"space_group": "P-6m2 (187)", "volume_in_Å³_an_atom": 10.34, "shortest_distances_in_Å": {"C–C": 2.822, "C–Mo": 2.193, "Mo–Mo": 2.822}, "structure": {"cell": {"a_Å": 2.909, "b_Å": 2.909, "c_Å": 2.822, "alpha": 90.0, "beta": 90.0, "gamma": 120.0}, "fractional_positions": "Mo 0.0000 0.0000 0.0000; C 0.3333 0.6667 0.5000"}, "phonons": {"atoms_in_the_supercell": 40, "highest_in_cm⁻¹_with_no_LO–TO_splitting": 723, "zero_point_energy_in_eV_an_atom": 0.081, "entropy_at_298_K_in_J/K_a_mole_of_formula_units": 27.1}}, "run_times": ["rev-vdW-DF2 relaxation of a crystal (2 atoms): 6 s on 16 vCPUs (AMD EPYC).", "rev-vdW-DF2 single point, with a search for lower electronic states (2 atoms): 8 s on 16 vCPUs (AMD EPYC).", "r²SCAN+rVV10 single point, with a search for lower electronic states (2 atoms): 8 s on 16 vCPUs (AMD EPYC).", "optB88-vdW single point, with a search for lower electronic states (2 atoms): 9 s on 16 vCPUs (AMD EPYC).", "RPBE single point, with a search for lower electronic states (2 atoms): 8 s on 16 vCPUs (AMD EPYC).", "rev-vdW-DF2 forces for phonopy's finite displacements, in the DFT code (40 atoms): 72 s on 16 vCPUs (AMD EPYC)."]}